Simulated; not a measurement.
{"title": "Nb dissolved in ZrN", "series": ["Guests in ZrN, between the sites", "Guests in ZrN, on the Zr site", "Nb in conducting nitrides, between the sites", "Nb in conducting nitrides, on a metal's site"], "method": "Plane-wave PAW DFT in our DFT code, in a neutral periodic cell of the ideal crystal, of fixed size, at 0 K, with no zero-point energy or spin–orbit coupling. The learned potential PET-OMat-S 1.0 proposed starting structures, and gives none of the values. r²SCAN relaxed them with quicker settings: a 2×2×2 k-mesh, a smearing of 0.2 eV, coarser grids, larger cores for a host's late metals, and plane waves that fade out around 390 eV. r²SCAN's energies are single points at those structures, on a 6×6×6 mesh (interpolated from a coarser one) with that cutoff at 510 eV and a search for lower electronic and magnetic states, and are extrapolated from a smearing of 0.1 eV to none. PBEsol, RPBE and optB86b-vdW gave single points on the coarse mesh, with spin only where r²SCAN has moments and with those structures stretched to each one's own lattice, and take r²SCAN's correction for the mesh.", "definitions": "A solution energy is that of putting one guest atom in the crystal, and is positive where that costs energy. The guest comes from body-centred cubic Nb. A removed host atom goes to a reservoir at either of two limits. Each is where the host meets that pure element (hexagonal close-packed Zr; N₂ gas) or, if that comes first, where the other element's vacancies cost nothing. Each method has its own limits, which are named as in r²SCAN. These are outer bounds, which ignore antisites, the host's other compounds and any that the guest would form. A relaxation volume is by how much the defect would swell a free crystal, from the cell's pressure. The strain energy is roughly what that swelling would take off the solution energy, and hasn't been taken off. A route's highest saddle includes the making of any vacancy, and so is its activation energy in equilibrium, along its easiest direction. Routes and sites that aren't listed aren't compared, and may be lower.", "known_errors": "These solution energies haven't been checked against measurements. Interstitials' barriers in compounds haven't been checked against measurements. In tests, a final mesh 1.6 times as dense moved 9 solution energies by 0.03 eV on average (0.9% of their size, and 0.06 eV at most). Cells of twice the size moved 15 solution energies by 0.05 eV on average (1.4% of their size, and 0.19 eV at most). VASP in our DFT code's place moved 9 solution energies by 0.01 eV on average (0.3% of their size, and 0.03 eV at most).", "host": {"name": "ZrN", "structure": "rock salt", "space_group": "Fm-3m (225)", "r²SCAN lattice constants, Å": [4.586, 4.586, 4.586], "r²SCAN bulk modulus, GPa": 262, "supercell": "128 sites, at least 12.97 Å from their images", "formation energy, eV per atom": {"r²SCAN": -1.94, "PBEsol": -1.94, "RPBE": -1.54, "optB86b-vdW": -1.95}, "r²SCAN mean Bader charges, e": {"Zr": 1.98, "N": -1.98}, "r²SCAN chemical potentials, in eV from the pure elements'": {"Zr-rich (where N vacancies cost nothing)": {"Zr": -0.4, "N": -3.48}, "N-rich (where Zr vacancies cost nothing)": {"Zr": -2.62, "N": -1.26}}}, "sites": {"on the Zr site": {"solution energy, eV": {"against pure Zr": {"r²SCAN": 1.61, "PBEsol": 1.52, "RPBE": 1.49, "optB86b-vdW": 1.55}, "Zr-rich (where N vacancies cost nothing)": {"r²SCAN": 1.21, "PBEsol": 1.05, "RPBE": 1.04, "optB86b-vdW": 1.15}, "N-rich (where Zr vacancies cost nothing)": {"r²SCAN": -1.01, "PBEsol": -1.92, "RPBE": -0.93, "optB86b-vdW": -1.66}}, "agreement": "r²SCAN, PBEsol, RPBE and optB86b-vdW put its value against pure Zr from 1.49 to 1.61 eV, a spread of 7% of r²SCAN's value.", "in r²SCAN": {"guest's nearest atoms' distances, Å": {"N": [2.3, 2.3, 2.3, 2.3, 2.3, 2.3]}, "guest's Bader charge, e": 1.6, "guest's Bader volume, Å³": 12.7, "guest's moment, μB": 0.0, "relaxation volume, Å³": -2.7, "those distances in the perfect crystal, Å": {"N": [2.29, 2.29, 2.29, 2.29, 2.29, 2.29]}, "guest's distance from the site, Å": 0.0, "largest move of a host atom, Å": 0.03, "strain energy of the fixed cell, eV": 0.0, "atoms around the guest (x y z from it, Å)": "N -2.30 0.00 0.00; N 0.00 0.00 -2.30; N 0.00 0.00 2.30; N 0.00 -2.30 0.00; N 0.00 2.30 0.00; N 2.30 0.00 0.00; Zr -2.27 -2.27 0.00; Zr -2.27 0.00 -2.27; Zr 0.00 -2.27 -2.27; Zr -2.27 2.28 0.00; Zr -2.27 0.00 2.28; Zr 0.00 2.27 2.27; Zr 2.28 2.27 0.00; Zr 0.00 2.28 -2.27; Zr 0.00 -2.27 2.28; Zr 2.28 0.00 2.27; Zr 2.28 -2.27 0.00; Zr 2.28 0.00 -2.27"}}, "added, as an interstitial": {"solution energy, eV": {"r²SCAN": 10.24, "PBEsol": 10.26, "RPBE": 9.79, "optB86b-vdW": 10.12}, "agreement": "r²SCAN, PBEsol, RPBE and optB86b-vdW put it from 9.79 to 10.26 eV, a spread of 5% of r²SCAN's value.", "in r²SCAN": {"form": "The guest lies off the sites, 1.11 Å from the nearest. Empty or shared site: Zr (1.1 Å from the guest). An atom of Zr (2.2 Å from the guest) lies off the sites, 2.1 Å from an atom of N.", "guest's nearest atoms' distances, Å": {"N": [2.06, 2.06, 2.06], "Zr": [2.22, 2.63, 2.63, 2.63]}, "guest's Bader charge, e": 0.72, "guest's Bader volume, Å³": 13.3, "guest's moment, μB": 0.0, "relaxation volume, Å³": 26.6, "atoms around the guest (x y z from it, Å)": "N -1.89 0.59 0.59; N 0.59 -1.89 0.59; N 0.59 0.59 -1.89; Zr 1.29 1.28 1.28; Zr -1.80 -1.80 0.64; Zr -1.80 0.64 -1.80; Zr 0.64 -1.80 -1.80; N -1.73 -1.73 -1.73; N 0.69 0.69 3.20; N 0.69 3.20 0.69; N 3.21 0.69 0.69; Zr -1.61 0.63 2.89; Zr -1.61 2.89 0.63; Zr 0.63 -1.61 2.89; Zr 0.63 2.89 -1.61; Zr 2.89 -1.61 0.63; Zr 2.89 0.63 -1.61", "strain energy of the fixed cell, eV": 0.37}}}, "compared": {"Zr-rich (where N vacancies cost nothing)": {"lowest of these sites": {"r²SCAN": "Zr site", "PBEsol": "Zr site", "RPBE": "Zr site", "optB86b-vdW": "Zr site"}, "each route's highest saddle over the guest on its lowest site, eV": {"as an interstitial": {"r²SCAN": 10.25, "PBEsol": 10.29, "RPBE": 9.85, "optB86b-vdW": 10.08}}}, "N-rich (where Zr vacancies cost nothing)": {"lowest of these sites": {"r²SCAN": "Zr site", "PBEsol": "Zr site", "RPBE": "Zr site", "optB86b-vdW": "Zr site"}, "each route's highest saddle over the guest on its lowest site, eV": {"as an interstitial": {"r²SCAN": 12.47, "PBEsol": 13.27, "RPBE": 11.82, "optB86b-vdW": 12.9}}}}, "run_times": ["r²SCAN relaxation of the perfect supercell, in our DFT code (128 atoms): 57 s on 16 vCPUs (AMD EPYC).", "r²SCAN single points at the full cutoff, on the fine mesh with a search for lower electronic states, and on the coarse mesh, in our DFT code (128 atoms): 1,172 s on 16 vCPUs (Intel Xeon).", "single points in PBEsol, RPBE, optB86b-vdW, in our DFT code (128 atoms): 121 s on 8 vCPUs (AMD EPYC).", "relaxations of a reference crystal or molecule in each functional, in our DFT code, 8 runs (1 to 2 atoms): 6 to 15 s each on 8 vCPUs (AMD EPYC).", "a search for single sites' forms with the learned potential PET-OMat-S 1.0, which only proposes structures (128 atoms): 54 s on 4 vCPUs (AMD EPYC).", "r²SCAN relaxations of one site, in our DFT code (128 atoms): 215 s on 8 vCPUs (AMD EPYC 9755).", "r²SCAN single points at the full cutoff, on the fine mesh with a search for lower electronic states, and on the coarse mesh, in our DFT code, 5 runs (128 to 129 atoms): 35 to 42 s each on one H100.", "single points in PBEsol, RPBE, optB86b-vdW, in our DFT code, 2 runs (128 to 129 atoms): 10 to 24 s each on one H100.", "a search for forms and paths with the learned potential PET-OMat-S 1.0, which only proposes structures (129 atoms): 612 s on 8 vCPUs (AMD EPYC).", "a stretch of the search for the lowest path, which is many r²SCAN relaxations and elastic bands, in our DFT code (129 atoms): 130 s on one H100."]}